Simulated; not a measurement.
{"title": "B dissolved in Ti₂AlN, between its sites and at its vacancies", "series": ["B in conducting nitrides, at vacancies", "B in conducting nitrides, between the sites", "Light impurities in Ti₂AlN, at Al vacancies", "Light impurities in Ti₂AlN, at N vacancies", "Light impurities in Ti₂AlN, at Ti vacancies", "Light impurities in Ti₂AlN, between the sites"], "method": "Plane-wave PAW DFT in VASP 6.6.1, in a neutral periodic cell of the ideal crystal, of fixed size, with no spin–orbit coupling. The supercells have no spin, though PBEsol tested the guest's main structures for a moment. The learned potentials PET-OMat-S 1.0 and PET-MAD-S 1.6 proposed structures and shaped the optimiser's steps, and give none of the values. r²SCAN relaxed them with quicker settings: a coarse 2×2×2 k-mesh, a smearing of 0.2 eV, a cutoff of 400 eV, and softer PAW datasets, some with fewer semicore shells. Those also gave the guest's force constants, by central differences with the host held still. Its final energies are single points at 500 eV, with the recommended or harder datasets, on a 5×5×4 mesh in the coarse mesh's density (Harris's energy), extrapolated from a smearing of 0.1 eV to none. For those each structure was given any symmetry that it had within 0.1 Å, and stretched to those datasets' lattice, which was relaxed at 800 eV. r²SCAN+rVV10, PBEsol and RPBE gave single points at those structures on the coarse mesh, stretched to each one's own lattice (for r²SCAN+rVV10 only to first order, by the pressure), and take r²SCAN's correction for the mesh and its force constants. Each relaxed its own gases and elements.", "search": "Each potential relaxed the guest from starts all over the crystal and within 2.8 Å of each vacancy, and shook the lowest forms. Forms with a neighbour of another element in the vacancy, and the guest at that neighbour's site, were also sought. r²SCAN screened the unlike low ones by single points, and relaxed the likeliest. A lower form can be missed, and the guest meets no other defect or guest. Twenty random cases were searched again, harder and from another seed but with the same potentials. They gave no lower interstitial, and one trap that was 0.04 eV lower. ", "definitions": "A solution energy is that of putting one guest atom in the crystal, in the lowest form found, and is positive where that costs energy. It's static unless it has the zero-point energies, of the guest and the gas alone. At a vacancy the guest may take the empty site or lie beside it, and the removed atom joins its own pure element (face-centred cubic Al; N₂ gas; hexagonal close-packed Ti), so those energies are lower in a crystal that is poor in that element, and the sites are not for one equilibrium. A binding energy is that gained when an interstitial guest meets a vacancy that is already there. A solubility is the guests per host atom in equilibrium with 1 bar of each named gas, for an ideal gas and guests that don't meet. Above about −2 it only says how far the guest's activity must fall for the solution to be dilute, and any compound that the guest forms with the host would cap it. Values at a temperature count the guest's own harmonic vibrations and its equivalent places, but not the host's vibrations, expansion, melting or changes of phase, which can be worth a decade or two. A relaxation volume is the defect's swelling of the crystal at a fixed shape: the rise in the cell's pressure times its volume, over the bulk modulus for an even scaling of the perfect crystal. A free crystal's can differ much where the crystal is anisotropic or its atoms shift under pressure, and a small one even in sign. The strain energy is roughly what the even swelling would release, and hasn't been taken off.", "known_errors": "We found no sound measurement for this sort of guest and host, so these values are unchecked. In tests, a still finer mesh moved solution and binding energies by up to 0.07 eV (6%) in eight cases, harder datasets at 600 eV by up to 0.04 eV (1%) in six, and a self-consistent density moved five solution energies by up to 0.03 eV (1%). Seventeen metals' vacancies were within 3% of a second program's. The fine mesh's own correction can be 0.6 eV (20 to 60%), so the other methods, which borrow it, aren't wholly independent. The cell's size wasn't tested. Relaxation volumes come from the coarse mesh, and were up to 12% off for five interstitials, and probably about 20% for copper's vacancy, though one doubtful test gave 50%.", "host": {"name": "Ti₂AlN", "structure": "layered MAX phase", "space_group": "P6_3/mmc (194)", "r²SCAN lattice constants, Å": [2.98, 2.98, 13.623], "r²SCAN bulk modulus, under a uniform stretch with no relaxation, GPa": 186, "supercell": "128 sites, about 12 Å or more from their images", "formation energy, eV per atom": {"r²SCAN": -1.29, "r²SCAN+rVV10": -1.32, "PBEsol": -1.29, "RPBE": -1.06}, "r²SCAN mean Bader charges, e": {"Ti": 1.35, "Al": -0.84, "N": -1.85}}, "forms": {"as an interstitial": {"solution energy, eV": {"from α-rhombohedral B": {"static": {"r²SCAN": 0.81, "r²SCAN+rVV10": 0.77, "PBEsol": 1.01, "RPBE": 1.0}}, "from B₂H₆, leaving H₂": {"static": {"r²SCAN": 0.93, "r²SCAN+rVV10": 0.8, "PBEsol": 1.06, "RPBE": 1.13}, "with zero-point energies": {"r²SCAN": 0.57, "r²SCAN+rVV10": 0.44, "PBEsol": 0.71, "RPBE": 0.79}}}, "agreement": "r²SCAN, r²SCAN+rVV10, PBEsol and RPBE put the static solution energy from α-rhombohedral B from 0.77 to 1.01 eV, a spread of 30% of r²SCAN's value.", "log₁₀ of the solubility in this form": {"under B₂H₆ and H₂": {"100 °C": {"r²SCAN": -4.7, "r²SCAN+rVV10": -3.0, "PBEsol": -6.6, "RPBE": -7.6}, "400 °C": {"r²SCAN": -0.4, "r²SCAN+rVV10": 0.6, "PBEsol": -1.4, "RPBE": -2.0}, "800 °C": {"r²SCAN": 1.8, "r²SCAN+rVV10": 2.4, "PBEsol": 1.1, "RPBE": 0.7}}}, "r²SCAN's lowest form": {"form": "The guest lies 1.72 Å from the nearest site, which is one of Al.", "guest's nearest atoms' distances, Å": {"Al": [2.09, 2.09, 2.09], "Ti": [2.7, 2.7, 2.7, 2.7, 2.7, 2.7]}, "guest's Bader charge, e": -2.7, "guest's Bader volume, Å³": 19.4, "quanta of the guest's vibrations, meV": [22, 71, 71], "relaxation volume, Å³": -0.9, "strain energy of the fixed cell, eV": 0.0, "atoms around the guest (x y z from it, Å)": "Al -1.81 -1.05 0.00; Al 0.00 2.09 0.00; Al 1.81 -1.05 0.00; Ti -1.46 0.84 2.11; Ti 0.00 -1.68 2.11; Ti 1.46 0.84 2.11; Ti -1.46 0.84 -2.11; Ti 0.00 -1.68 -2.11; Ti 1.46 0.84 -2.11; N 0.00 0.00 3.36; N 0.00 0.00 -3.36"}}, "at the Al vacancy": {"lone vacancy's formation energy, eV": {"r²SCAN": 3.31, "r²SCAN+rVV10": 3.41, "PBEsol": 3.18, "RPBE": 2.96}, "solution energy, with the making of the vacancy, eV": {"from α-rhombohedral B": {"static": {"r²SCAN": 2.31, "r²SCAN+rVV10": 2.29, "PBEsol": 2.23, "RPBE": 2.21}}, "from B₂H₆, leaving H₂": {"static": {"r²SCAN": 2.44, "r²SCAN+rVV10": 2.32, "PBEsol": 2.28, "RPBE": 2.35}, "with zero-point energies": {"r²SCAN": 2.03, "r²SCAN+rVV10": 1.91, "PBEsol": 1.88, "RPBE": 1.96}}}, "binding energy, eV": {"static": {"r²SCAN": 1.81, "r²SCAN+rVV10": 1.89, "PBEsol": 1.96, "RPBE": 1.74}, "with zero-point energies": {"r²SCAN": 1.86, "r²SCAN+rVV10": 1.94, "PBEsol": 2.01, "RPBE": 1.79}}, "agreement": "r²SCAN, r²SCAN+rVV10, PBEsol and RPBE put the static binding energy from 1.74 to 1.96 eV, a spread of 12% of r²SCAN's value.", "log₁₀ of the vacancies per host atom that would trap half of the guests": {"100 °C": {"r²SCAN": -26.7, "r²SCAN+rVV10": -27.8, "PBEsol": -28.8, "RPBE": -25.8}, "400 °C": {"r²SCAN": -15.7, "r²SCAN+rVV10": -16.3, "PBEsol": -16.8, "RPBE": -15.2}, "800 °C": {"r²SCAN": -10.6, "r²SCAN+rVV10": -11.0, "PBEsol": -11.3, "RPBE": -10.3}}, "in r²SCAN": {"form": "The guest is on a site of Al, 0.4 Å from its centre.", "guest's nearest atoms' distances, Å": {"Al": [2.62, 2.62, 3.01, 3.01, 3.35, 3.35], "Ti": [2.64, 2.64, 2.64, 2.64, 3.02, 3.02]}, "guest's Bader charge, e": -1.6, "guest's Bader volume, Å³": 19.5, "quanta of the guest's vibrations, meV": [17, 19, 34], "relaxation volume, Å³": -7.4, "strain energy of the fixed cell, eV": 0.02, "atoms around the guest (x y z from it, Å)": "Al -1.46 -2.18 0.00; Al 1.46 -2.18 0.00; Ti -1.45 -0.45 2.15; Ti 1.45 -0.45 2.15; Ti -1.45 -0.45 -2.15; Ti 1.45 -0.45 -2.15; Al -2.98 0.45 0.00; Al 2.98 0.45 0.00; Ti 0.00 2.10 2.17; Ti 0.00 2.10 -2.17; Al 1.51 3.00 0.00; Al -1.51 3.00 0.00"}}, "at the N vacancy": {"lone vacancy's formation energy, eV": {"r²SCAN": 5.0, "r²SCAN+rVV10": 5.17, "PBEsol": 5.06, "RPBE": 4.12}, "solution energy, with the making of the vacancy, eV": {"from α-rhombohedral B": {"static": {"r²SCAN": 2.97, "r²SCAN+rVV10": 3.13, "PBEsol": 3.14, "RPBE": 2.28}}, "from B₂H₆, leaving H₂": {"static": {"r²SCAN": 3.1, "r²SCAN+rVV10": 3.17, "PBEsol": 3.2, "RPBE": 2.41}, "with zero-point energies": {"r²SCAN": 2.78, "r²SCAN+rVV10": 2.85, "PBEsol": 2.89, "RPBE": 2.11}}}, "binding energy, eV": {"static": {"r²SCAN": 2.83, "r²SCAN+rVV10": 2.81, "PBEsol": 2.93, "RPBE": 2.84}, "with zero-point energies": {"r²SCAN": 2.79, "r²SCAN+rVV10": 2.77, "PBEsol": 2.88, "RPBE": 2.79}}, "agreement": "r²SCAN, r²SCAN+rVV10, PBEsol and RPBE put the static binding energy from 2.81 to 2.93 eV, a spread of 4% of r²SCAN's value.", "log₁₀ of the vacancies per host atom that would trap half of the guests": {"100 °C": {"r²SCAN": -38.0, "r²SCAN+rVV10": -37.7, "PBEsol": -39.3, "RPBE": -38.0}, "400 °C": {"r²SCAN": -21.0, "r²SCAN+rVV10": -20.9, "PBEsol": -21.8, "RPBE": -21.1}, "800 °C": {"r²SCAN": -13.2, "r²SCAN+rVV10": -13.1, "PBEsol": -13.6, "RPBE": -13.2}}, "in r²SCAN": {"form": "The guest is on a site of N, 0.0 Å from its centre.", "guest's nearest atoms' distances, Å": {"Ti": [2.13, 2.13, 2.13, 2.13, 2.13, 2.13]}, "guest's Bader charge, e": -1.86, "guest's Bader volume, Å³": 13.3, "quanta of the guest's vibrations, meV": [73, 87, 87], "relaxation volume, Å³": 5.7, "strain energy of the fixed cell, eV": 0.01, "atoms around the guest (x y z from it, Å)": "Ti -1.54 0.89 -1.18; Ti 0.00 -1.77 -1.18; Ti 1.54 0.89 -1.18; Ti -1.54 -0.89 1.18; Ti 0.00 1.77 1.18; Ti 1.54 -0.89 1.18; N -1.50 -2.60 0.00; N 1.50 2.60 0.00; N -3.00 0.00 0.00; N -1.50 2.60 0.00; N 3.00 0.00 0.00; N 1.50 -2.60 0.00"}}, "at the Ti vacancy": {"lone vacancy's formation energy, eV": {"r²SCAN": 3.65, "r²SCAN+rVV10": 3.79, "PBEsol": 3.81, "RPBE": 3.25}, "solution energy, with the making of the vacancy, eV": {"from α-rhombohedral B": {"static": {"r²SCAN": 4.21, "r²SCAN+rVV10": 4.22, "PBEsol": 4.17, "RPBE": 4.05}}, "from B₂H₆, leaving H₂": {"static": {"r²SCAN": 4.34, "r²SCAN+rVV10": 4.26, "PBEsol": 4.23, "RPBE": 4.18}, "with zero-point energies": {"r²SCAN": 3.94, "r²SCAN+rVV10": 3.86, "PBEsol": 3.84, "RPBE": 3.8}}}, "binding energy, eV": {"static": {"r²SCAN": 0.25, "r²SCAN+rVV10": 0.34, "PBEsol": 0.65, "RPBE": 0.2}, "with zero-point energies": {"r²SCAN": 0.28, "r²SCAN+rVV10": 0.37, "PBEsol": 0.68, "RPBE": 0.24}}, "agreement": "r²SCAN, r²SCAN+rVV10, PBEsol and RPBE put the static binding energy from 0.20 to 0.65 eV, a spread of 180% of r²SCAN's value.", "log₁₀ of the vacancies per host atom that would trap half of the guests": {"100 °C": {"r²SCAN": -5.1, "r²SCAN+rVV10": -6.3, "PBEsol": -10.5, "RPBE": -4.5}, "400 °C": {"r²SCAN": -3.5, "r²SCAN+rVV10": -4.2, "PBEsol": -6.5, "RPBE": -3.2}, "800 °C": {"r²SCAN": -2.8, "r²SCAN+rVV10": -3.2, "PBEsol": -4.7, "RPBE": -2.6}}, "in r²SCAN": {"form": "The guest is on a site of Al, 0.67 Å from its centre. An atom of Al (3.3 Å from the guest) stands on a site of Ti.", "guest's nearest atoms' distances, Å": {"Al": [2.46, 2.46, 3.1, 3.1], "Ti": [2.53, 2.53, 2.65, 2.65, 3.18]}, "guest's Bader charge, e": -1.77, "guest's Bader volume, Å³": 20.1, "quanta of the guest's vibrations, meV": [28, 32, 34], "relaxation volume, Å³": -7.9, "strain energy of the fixed cell, eV": 0.02, "atoms around the guest (x y z from it, Å)": "Al 0.94 2.27 0.08; Al 2.43 -0.32 0.08; Ti -0.55 1.36 -2.06; Ti 0.90 -1.16 -2.06; Ti -0.56 1.34 2.22; Ti 0.88 -1.16 2.22; Al -2.12 2.26 0.08; Al 0.89 -2.97 0.08; Ti -2.04 -1.18 -2.13; Al -2.09 -1.20 2.28; N 0.92 0.53 -3.30"}}}, "run_times": ["a perfect crystal, relaxed in r²SCAN in VASP, 5 runs (1 to 12 atoms): 50 to 645 s each on 32 vCPUs (AMD EPYC, Intel Xeon).", "a perfect crystal, relaxed in PBEsol in VASP, 4 runs (1 to 12 atoms): 27 to 368 s each on 32 vCPUs (AMD EPYC, Intel Xeon).", "a perfect crystal, relaxed in RPBE in VASP, 4 runs (1 to 12 atoms): 27 to 439 s each on 32 vCPUs (AMD EPYC).", "a perfect crystal, relaxed in r²SCAN+rVV10 in VASP, 4 runs (1 to 12 atoms): 52 to 522 s each on 32 vCPUs (AMD EPYC, Intel Xeon).", "a reference gas, relaxed in r²SCAN in VASP, with its vibrations, 3 runs (2 to 8 atoms): 197 to 926 s each on 16 vCPUs (AMD EPYC).", "a reference gas, relaxed in PBEsol in VASP, with its vibrations, 3 runs (2 to 8 atoms): 131 to 347 s each on 16 vCPUs (AMD EPYC).", "a reference gas, relaxed in RPBE in VASP, with its vibrations, 3 runs (2 to 8 atoms): 90 to 338 s each on 16 vCPUs (AMD EPYC).", "a reference gas, relaxed in r²SCAN+rVV10 in VASP, with its vibrations, 3 runs (2 to 8 atoms): 550 to 2,376 s each on 16 vCPUs (AMD EPYC).", "single points in r²SCAN and r²SCAN+rVV10 in VASP, with Bader charges by critic2, and r²SCAN's levels on the fine mesh, 10 runs (127 to 129 atoms): 1,913 to 7,031 s each on 32 vCPUs (AMD EPYC, Intel Xeon).", "a PBEsol single point in VASP, on the coarse mesh, 10 runs (127 to 129 atoms): 668 to 1,454 s each on 16 vCPUs (AMD EPYC, Intel Xeon).", "a RPBE single point in VASP, on the coarse mesh, 10 runs (127 to 129 atoms): 846 to 1,532 s each on 16 vCPUs (AMD EPYC, Intel Xeon).", "a search for forms and paths with the learned potential PET-OMat-S 1.0, which only proposes structures (129 atoms): 754 s on 8 vCPUs (Intel Xeon).", "a search for forms and paths with the learned potential PET-MAD-S 1.6, which only proposes structures (129 atoms): 3,017 s on 8 vCPUs (AMD EPYC).", "the choice of the next runs, with any further paths from the learned potential PET-OMat-S 1.0, 7 runs: 2 to 22 s each on 4 vCPUs (AMD EPYC, Intel Xeon).", "a r²SCAN single point in VASP, to screen a proposed structure, 42 runs (127 to 129 atoms): 546 to 1,619 s each on 16 vCPUs (AMD EPYC, Intel Xeon).", "a r²SCAN relaxation in VASP, with the guest's force constants, 7 runs (128 to 129 atoms): 1,584 to 3,868 s each on 32 vCPUs (AMD EPYC, Intel Xeon).", "a r²SCAN search for a saddle in VASP, with the guest's force constants and a descent to its ends, 5 runs (129 atoms): 2,262 to 6,921 s each on 32 vCPUs (AMD EPYC, Intel Xeon).", "a r²SCAN search for a saddle in VASP, from an elastic band, with the guest's force constants and a descent to its ends (129 atoms): 6,194 s on 32 vCPUs (AMD EPYC).", "PBEsol single points in VASP, with and without spin, 5 runs (128 to 129 atoms): 1,537 to 2,867 s each on 16 vCPUs (AMD EPYC, Intel Xeon).", "a search for single sites' forms with the learned potential PET-MAD-S 1.6, which only proposes structures, 3 runs (127 atoms): 307 to 633 s each on 4 vCPUs (AMD EPYC).", "a search for single sites' forms with the learned potential PET-OMat-S 1.0, which only proposes structures, 6 runs (127 atoms): 27 to 664 s each on 4 vCPUs (AMD EPYC).", "a r²SCAN relaxation in VASP, 3 runs (127 atoms): 1,277 to 1,571 s each on 32 vCPUs (AMD EPYC, Intel Xeon).", "a search for the guest's forms at a vacancy with the learned potential PET-OMat-S 1.0, which only proposes structures, 6 runs (128 atoms): 98 to 240 s each on 8 vCPUs (AMD EPYC, Intel Xeon).", "a search for the guest's forms at a vacancy with the learned potential PET-MAD-S 1.6, which only proposes structures, 3 runs (128 atoms): 108 to 137 s each on 8 vCPUs (Intel Xeon)."]}